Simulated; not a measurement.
{"formula": "Cs2UO2Se2", "space_group": "C2/m", "property": "orbital make-up of the electronic states", "method": {"name": "r²SCAN+rVV10, with Löwdin's projections of the states", "program": "our DFT code", "known_error": "In our tests on 61 crystals, our DFT code and VASP agreed within 0.05 eV on a centre and 1 point on a share nine times in ten, but another choice of orbitals often changes a share by 10 to 60% of itself, and typically moves a centre by 0.1 eV, or by 0.3 for an early metal's d and 0.7 for a metal's p."}, "notes": ["Our DFT code projects the states on free atoms' orbitals, made orthogonal by Löwdin's method, and our own script averages over energy, so counts and shares are approximate.", "A shell's centre is the mean energy of the middle 80% of its filled states, over all its element's atoms, and its marks are the means around their 10% and 90% points. Its count includes its share of the bonds, so a formally empty shell has one too.", "What a shell has below the lowest energy that is counted, as in the 2s bands of N, O and F, is left out, so its count can be short.", "Energies are from the valence-band top, and states are counted down to −12 eV, or −17 for Cs 5p. A shell may have gaps between its marks, so its centre is a mean and needn't be a level. Weight in a distant band can pull a mark far out, and the centre too.", "In reality the 5f states of U are much changed by spin–orbit coupling and by correlation, which are left out, so their figures are only a rough guide.", "The shares of the highest filled and the lowest empty state are means over any states that are degenerate with them. Those within 0.3 eV can differ, since a flatter band nearby can outweigh that state.", "The rest of the states lies in shells that aren't named, such as most elements' outer s, or in no orbital, as between the atoms. Most metals' empty p shells aren't projected on, so their neighbours' counts and shares take in part of that weight.", "The empty d shell of Cs isn't projected on, so the other atoms' shares take in part of that weight.", "The d shell of U is wide enough to take in part of the neighbours' states, so its weight in the filled states can be too high.", "These states are calculated without spin–orbit coupling, which would split Cs 5p and Se 4p.", "The remaining notes are on the crystal's structure and ground state.", "The gap in r²SCAN+rVV10 is typically 20 to 30% too narrow, by our tests.", "With spin–orbit coupling a gap in r²SCAN+rVV10 is usually too narrow, so it needn't be nearer the real one than the gap without."], "values": {"filled_shells": {"Cs 5p": {"electrons_per_atom": 6.0, "centre_eV": -7.44, "lower_mark_eV": -7.7, "upper_mark_eV": -6.9}, "U 6d": {"electrons_per_atom": 2.3, "centre_eV": -3.7, "lower_mark_eV": -10.1, "upper_mark_eV": -1.1}, "U 5f": {"electrons_per_atom": 2.7, "centre_eV": -2.22, "lower_mark_eV": -3.4, "upper_mark_eV": -0.4}, "O 2p": {"electrons_per_atom": 4.3, "centre_eV": -3.73, "lower_mark_eV": -4.3, "upper_mark_eV": -2.4}, "Se 4p": {"electrons_per_atom": 4.7, "centre_eV": -0.82, "lower_mark_eV": -2.0, "upper_mark_eV": -0.2}}, "shares_within_0.3_eV_of_the_valence_band_top_percent": {"Se 4p": 81, "O 2p": 8, "U 5f": 5, "U 6d": 2, "the rest": 5}, "shares_within_0.3_eV_of_the_conduction_band_bottom_percent": {"U 5f": 96, "Se 4p": 2, "U 6d": 1, "the rest": 1}, "shares_of_the_highest_filled_state_percent": {"Se 4p": 85, "O 2p": 8, "U 6d": 3, "the rest": 4}, "shares_of_the_lowest_empty_state_percent": {"U 5f": 97, "Se 4p": 1, "the rest": 1}}, "structure": {"cell": {"a": 13.687, "b": 4.272, "c": 8.036, "beta": 119.86}, "sites": [["Cs", "4i", 0.1784, 0, 0.7001], ["U", "2a", 0, 0, 0], ["O", "4i", 0.1475, 0, 0.0634], ["Se", "4i", 0.4581, 0, 0.7366]], "relaxed_in": "r²SCAN+rVV10", "starting_structure": "a guess, made by putting other elements into another crystal's structure, and relaxing or resizing it with learned potentials"}, "ground_state": {"method": "r²SCAN+rVV10", "program": "our DFT code", "energy_above_hull_meV_per_atom": 0, "magnetic_order": "none"}, "notes_on_the_results": {"notes": ["The highest energy at which Cs 5p holds most of the states is −7.11 eV, and the next band begins 2.85 eV above that."]}, "run_times": {"this_property": ["Our DFT code, r²SCAN+rVV10 single point with density of states (7 atoms, 7×7×7 k-mesh, 15×15×15 k-mesh for the density of states): 88 s on 16 vCPUs (AMD EPYC)."]}}